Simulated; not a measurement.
{"step": "Mo(N(CH3)2)* → Mo(CH3NCH2)* + H*", "face": "hexagonal MoSi₂(10-11)", "method": "r²SCAN+rVV10 single points in two plane-wave PAW programs, our DFT code and VASP 6.6.1 (at 600 eV, mostly on its GW or hard potentials, with real-space projectors and from a rough start in RPBE), on a saddle and the minima on its two sides, as rev-vdW-DF2 made them from a learned potential's path. They share the slab of 60 atoms, the k-mesh and the smearing. Both values are without spin, so that they can be compared. rev-vdW-DF2 found no moment at the saddle, though r²SCAN may have a lower, magnetic state. The minima needn't be the lowest states of the reactants and products, and a star marks what is adsorbed. This tests the programs, and says nothing of the functional's own error.", "bonded": {"before": "Mo to 3 Mo and 3 Si", "top": "Mo to 3 Mo and 3 Si; H to 1 Mo", "after": "Mo to 3 Mo and 3 Si; H to 1 Mo"}, "top_above_the_minimum_before_it_eV": {"our DFT code": 0.599, "VASP": 0.596, "difference": "0.003 eV, 0.5% of their mean size"}, "top_above_the_minimum_after_it_eV": {"our DFT code": 0.254, "VASP": 0.253, "difference": "0.001 eV, 0.4% of their mean size"}, "run_times": ["r²SCAN+rVV10 single point on a slab in our DFT code, with a search for lower electronic states, 3 runs (70 atoms): 83 to 283 s each on 16 vCPUs (AMD EPYC, Intel Xeon)."]}